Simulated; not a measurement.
{"reaction": "Ga(CH3)3 + HCl → Ga(CH3)2Cl + CH4", "what": "Protolysis in the gas: the Cl of HCl takes the place of CH3 on Ga, and that leaves with its H.", "about": "One reaction of two uncharged molecules in the gas. The first is a precursor for atomic layer or chemical vapour deposition, a fragment of one or the product of its earlier exchanges, and the other a co-reactant, etchant, by-product or radical that it may meet. Such reactions run where doses overlap, and are only analogues of those on a surface. The reaction was listed by rule, so the same pair may react faster in another way, and its molecules may never have been made. Each is taken as a monomer, though some, such as BH3 and many of Al's, dimerise. Formulas show which atoms are joined, and no multiple bonds.", "method": {"program": "PySCF 2.15.1, in Gaussian basis sets with density fitting. Elements beyond Kr have scalar-relativistic core potentials, and lighter ones no relativity.", "search": "The learned potential OrbMol-v2 searched each molecule's shapes, conformers and spins. It sought the path from random guesses with the bonds half made, and by drawing the free molecules together, and followed each saddle down on both sides. Isomers of one complex are taken to interconvert freely.", "structures": "The lowest few forms of each molecule and the lowest path's saddles were relaxed in ωB97X-D3(BJ), in def2-TZVP with def2-SVP on C and H. So were that path's intermediates, and the reactants' complex and the deepest one where the potential binds them by over 34 kJ/mol, in one whole spin. That functional also gave the harmonic vibrations (by finite differences), the dipoles, the Mayer bond orders and the Hirshfeld charges, whose free atoms are spherical, spin-restricted Hartree–Fock ones.", "energies": "Single points on those structures in def2-TZVPD, with no counterpoise correction. ωB97M-V is the main method, and each molecule has the spin that is lowest in it. Open shells are unrestricted, and so is a singlet saddle, pair's complex or molecule with a partly filled d shell, where ωB97X-D3(BJ) finds that lower. Those states were tested for stability only in that functional, from which the others start. The d⁰ molecules of Cr, Ru and Os were tested too, unless a doubt says otherwise, but are taken as open shells only where all four functionals prefer that by 8 kJ/mol or more, since exact exchange favours it. Other singlet molecules are restricted and untested. r²SCAN has no exact exchange, and usually puts barriers too low. Spin–orbit coupling is left out, but for the levels of free O, OH and halogen atoms, which are from separate first-order PBE0 runs in our DFT code.", "CCSD(T)": "On restricted Hartree–Fock orbitals with a frozen core, in def2-TZVPP, plus MP2's change on going to def2-QZVPP. It isn't extrapolated to a complete basis. Transition metals' outer s and p shells, and the d shells of Ga to Br and In to I, are correlated in these valence bases with no counterpoise correction, which overbinds their saddles and complexes (by up to 26 kJ/mol, or 39%, in a few tests in MP2).", "thermal_terms": "Ideal gases at 1 bar, of rigid rotors with unscaled harmonic vibrations, each in one conformer. The entropy of modes under about 100 cm⁻¹ is damped by Grimme's formula. All the methods share these terms.", "rates": "Transition-state theory from the free reactants over each saddle, with Eckart's tunnelling. That is in series with their meeting, as hard spheres 5 Å across, and with the products' parting, by detailed balance with such a meeting (or for a single product, with its falling apart at kT/h). They're forward rates, in the limit of high pressure, with any complex in a steady state. An error of 10 kJ/mol changes one eightfold at 300 °C. The shared entropies' error can be tenfold too, and isn't in the spread."}, "known_errors": ["Against measurements on small molecules, ωB97M-V missed three of our five marks. Its reaction enthalpies are off by 7 kJ/mol on average (8%) in 27 cases with no transition metal, which passed, and by 20 (24%) in 14 with one, which missed. Its 16 rates of abstraction are off threefold on average, which passed. Its 12 other rates are off twentyfold, and their changes between like cases by 106%, which missed. The worst are its only two of transition metals: Ti(NMe2)4 with NH3 is ten million times too slow, for no known reason, and Fe(CO)4 with H2, which changes spin, 20,000 times too fast. Its 20 activation energies are off by 7 kJ/mol (42%), which missed. In that order CCSD(T), which lacks that Ti case, is off by 6%, 16%, elevenfold, eightfold and 21%. Four more cases have no calculated rate. Nearly all the rates are of silanes and germanes, and none is of Mo, W, Ru, Rh or Ir, nor of an exchange between centres, a silylation, an addition to an oxo or a transfer of O.", "In 47 random cases with a rate, most of them small, a separate search from other random starts gave one over ten times higher in 1 (2%), by 300,000 times, and over ten times lower in 2.", "DFT refines only the potential's lowest saddle for a stage, unless that fails. "], "molecules": {"Ga(CH3)3": {"spin": "singlet", "reacting_bonds": ["Ga–C 1.97 Å, order 1.03"], "charges_e": ["Ga +0.52"], "dipole_D": 0.0, "symmetry_number": 6}, "HCl": {"spin": "singlet", "reacting_bonds": ["H–Cl 1.28 Å, order 0.99"], "dipole_D": 1.26, "symmetry_number": 1}, "Ga(CH3)2Cl": {"spin": "singlet", "reacting_bonds": ["Ga–Cl 2.17 Å, order 1.04"], "charges_e": ["Ga +0.53"], "dipole_D": 2.94, "symmetry_number": 2}, "CH4": {"spin": "singlet", "reacting_bonds": ["H–C 1.10 Å, order 1.00"], "dipole_D": 0.0, "symmetry_number": 12}}, "reaction_enthalpy_at_298_K_kJ_mol": {"ωB97M-V": -151.1, "PW6B95-D3(BJ)": -157.0, "PBE0-D3(BJ)": -152.4, "r²SCAN-D4": -157.2, "CCSD(T)": -147.8, "range": "9.4 kJ/mol, 6% of their mean size", "signs": "agree"}, "of_which_zero_point_kJ_mol": 11.3, "reaction_entropy_at_298_K_J_mol_K": -6.7, "ωB97M-V_reaction_free_energy_at_1_bar_kJ_mol": {"100 °C": -148.9, "200 °C": -148.4, "300 °C": -147.7, "400 °C": -146.8}, "paths": [{"whole_spin": "singlet", "tries": 192, "path": "The lowest found. A lower one may exist.", "stages": [{"saddle_between": "the reactants' complex and the products' complex, by descents on the potential, whose saddle is like this one", "imaginary_mode_cm-1": "851i", "enthalpy_over_the_free_reactants_at_298_K_kJ_mol": {"ωB97M-V": 17.6, "PW6B95-D3(BJ)": 13.7, "PBE0-D3(BJ)": 2.6, "r²SCAN-D4": -5.8, "CCSD(T)": 20.1, "range": "25.9 kJ/mol, 217% of their mean size", "signs": "differ"}, "of_which_zero_point_kJ_mol": 2.2, "entropy_at_298_K_J_mol_K": -138.5, "parting": ["Ga–C 2.10 Å, order 0.71", "H–Cl 1.46 Å, order 0.60"], "forming": ["Ga–Cl 2.58 Å, order 0.36", "H–C 1.57 Å, order 0.26"], "charge_on_the_first_reactants_atoms_e": 0.06, "structure_Å": "Ga 0.00 0.00 0.00; C -0.07 0.77 -1.80; H -0.46 1.80 -1.76; H -0.73 0.18 -2.45; H 0.93 0.79 -2.25; C 0.22 -1.85 0.61; H -0.04 -1.94 1.67; H -0.42 -2.53 0.04; H 1.27 -2.17 0.48; C 0.69 1.39 1.42; H 1.73 1.19 1.10; H 0.67 1.15 2.49; H 0.53 2.46 1.27; Cl -2.24 0.72 1.06; H -0.85 1.12 1.33"}]}], "rates": {"°C": [100, 200, 300, 400], "log10_rate_constant_cm3_per_molecule_and_s": {"ωB97M-V": [-15.9, -15.3, -14.8, -14.5], "PW6B95-D3(BJ)": [-15.4, -14.8, -14.5, -14.2], "PBE0-D3(BJ)": [-13.9, -13.6, -13.5, -13.3], "r²SCAN-D4": [-12.8, -12.8, -12.8, -12.7], "CCSD(T)": [-16.3, -15.6, -15.0, -14.7], "range": [3.5, 2.8, 2.2, 2.0]}, "ωB97M-V_log10_chance_per_collision": [-6.5, -5.9, -5.5, -5.2], "ωB97M-V_limited_at_300_°C_by": "a saddle", "ωB97M-V_tunnelling_factor_at_the_highest_saddle": [1.6, 1.3, 1.2, 1.2]}, "run_times": ["search over shapes, conformers and spins, with the learned potential OrbMol-v2, 4 runs (2 to 13 atoms): 9 to 24 s each on 4 vCPUs (AMD EPYC, Intel Xeon).", "ωB97X-D3(BJ) relaxations and vibrations, and single points in four functionals, in PySCF, 4 runs (2 to 13 atoms): 8 to 341 s each on 4 vCPUs (AMD EPYC, Intel Xeon).", "search for a reaction's path, with the learned potential OrbMol-v2, 2 runs (15 atoms): 240 to 313 s each on 16 vCPUs (AMD EPYC, Intel Xeon).", "ωB97X-D3(BJ) saddle search and vibrations, and single points in four functionals, in PySCF (15 atoms): 296 s on 8 vCPUs (AMD EPYC).", "CCSD(T) in a triple-zeta basis, and MP2 in that and a quadruple-zeta one, in PySCF (15 atoms): 1,038 s on 16 vCPUs (Intel Xeon).", "CCSD(T) in a triple-zeta basis, and MP2 in that and a quadruple-zeta one, in PySCF, 2 runs (10 to 13 atoms): 296 to 567 s each on 8 vCPUs (AMD EPYC, Intel Xeon).", "CCSD(T) in a triple-zeta basis, and MP2 in that and a quadruple-zeta one, in PySCF, 2 runs (2 to 5 atoms): 4 to 7 s each on 4 vCPUs (AMD EPYC)."]}